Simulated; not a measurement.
{"formula": "MgGaF5", "space_group": "P2_12_12_1", "property": "elastic stiffness", "method": {"name": "r²SCAN, from the stresses under strains of about 1% with the atoms relaxed, at 0 K", "program": "dft", "known_error": "In our tests of r²SCAN on semiconductors and insulators without moments, the bulk modulus was typically 6% from the measured one (167 crystals), and the shear modulus 4%, mostly too high (57)."}, "notes": ["The constants are the independent ones, in Voigt's notation, with x along a and y in the plane of a and b.", "The first three moduli are a polycrystal's, as Hill's means of Reuss's and Voigt's bounds, and they give the sound speeds and the Debye temperature. The hydrostatic bulk modulus is a single crystal's, in the limit of zero pressure. The minimum conductivity is Cahill's estimate of what vibrations alone would carry in the same solid fully disordered, at high temperature, and isn't the crystal's.", "An elastically stable crystal can still have unstable vibrations.", "The remaining notes are on the crystal's structure and ground state.", "The gap of a halide in r²SCAN is typically 25 to 35% too narrow, by our tests."], "values": {"bulk_modulus_GPa": 73.7, "shear_modulus_GPa": 38.3, "young_modulus_GPa": 98.0, "poisson_ratio": 0.28, "elastically_stable": true, "elastic_constants_GPa": {"C11": 116, "C12": 57.3, "C13": 37.7, "C22": 129, "C23": 40.7, "C33": 148, "C44": 17.9, "C55": 30.0, "C66": 83.9}, "density_g_per_cm3": 4.01, "hydrostatic_bulk_modulus_GPa": 73.6, "bulk_modulus_bounds_GPa": [73.6, 73.9], "shear_modulus_bounds_GPa": [33.1, 43.5], "universal_anisotropy_index": 1.6, "bulk_over_shear_modulus": 1.92, "young_moduli_along_x_y_z_GPa": [87.4, 97.3, 131], "linear_compressibilities_along_x_y_z_per_TPa": [5.24, 4.06, 4.29], "longitudinal_sound_speed_km_per_s": 5.58, "transverse_sound_speed_km_per_s": 3.09, "mean_sound_speed_km_per_s": 3.45, "debye_temperature_K": 459, "minimum_lattice_thermal_conductivity_W_per_m_K": 1.3}, "structure": {"cell": {"a": 4.717, "b": 5.383, "c": 12.34}, "sites": [["Mg", "4a", 0.2357, 0.1556, 0.1107], ["Ga", "4a", 0.2381, 0.8481, 0.8912], ["F", "4a", 0.059, 0.8383, 0.0466], ["F", "4a", 0.0705, 0.5498, 0.8636], ["F", "4a", 0.0768, 0.5364, 0.6386], ["F", "4a", 0.0969, 0.1158, 0.2575], ["F", "4a", 0.0948, 0.8577, 0.4519]], "relaxed_in": "r²SCAN", "starting_structure": "a guess, made by putting other elements into another crystal's structure, and relaxing or resizing it with learned potentials"}, "ground_state": {"method": "r²SCAN", "program": "dft", "energy_above_hull_meV_per_atom": 37, "magnetic_order": "none"}, "run_times": {"this_property": ["r²SCAN relaxation in a fixed cell for the elastic constants, 7 runs (28 atoms, 60 k-points): from 20 s to 41 s (both of those: 5 steps) on 16 vCPUs, summing to 3.6 min."]}}